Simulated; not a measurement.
{"formula": "Y4NCl6", "space_group": "Pbam", "property": "magnetic ground state among collinear orders", "method": {"name": "r²SCAN+rVV10", "program": "dft", "known_error": "On oxides and halides that come out as metals without a U in our tests, it told rightly whether a magnet has a net moment or is an antiferromagnet in 25 of 44, and gave moments to 32 of 38 that have no magnetic order. Its competing phases and elements may have used any of our builds. Put on one zero, their energies agreed within 0.13 meV per atom in nine of ten, but about one magnetic run in fifty ended in another state."}, "notes": ["The moments are spins alone, and a site's is that within a sphere whose radius is about 0.4 of its atom's shortest bond.", "A label such as Y1 counts that element's sites, in the structure's order.", "The polarisation is averaged over about 0.1 eV.", "Without a U, r²SCAN+rVV10 can turn an insulating oxide or halide with moments into a metal.", "r²SCAN+rVV10 can give a metal moments that are too large, or that the real one lacks, and can choose the wrong order."], "caution": "Some of these results are doubtful; see the notes after them.", "structure": {"cell": {"a": 12.113, "b": 12.676, "c": 3.688}, "sites": [["Y", "4g", 0.1231, 0.1477, 0], ["Y", "4h", 0.1038, 0.921, 0.5], ["N", "2a", 0, 0, 0], ["Cl", "4g", 0.2375, 0.8227, 0], ["Cl", "4h", 0.0118, 0.2627, 0.5], ["Cl", "4h", 0.2347, 0.57, 0.5]], "relaxed_in": "r²SCAN+rVV10", "starting_structure": "a guess, made by putting other elements into another crystal's structure, and relaxing or resizing it with learned potentials"}, "values": {"magnetic_order": "ferromagnetic", "kind_of_order_is_decided_in_this_method": false, "net_moment_μB_per_formula_unit": 0.46, "magnetisation_T": 0.019, "site_moments_μB": {"Y1": 0.05}, "spin_polarisation_at_fermi_level_percent": 8, "list_of_orders": [{"order": "parallel spins", "energy_meV_per_magnetic_atom": 0}, {"order": "no moments", "energy_meV_per_magnetic_atom": 7.6}]}, "ground_state": {"method": "r²SCAN+rVV10", "program": "dft", "energy_above_hull_meV_per_atom": 42}, "notes_on_the_results": {"notes": ["By their coarse meshes of k-points, the list's energies can be several meV off.", "The magnetic order is undecided, since the lowest states are too close to rank with confidence. One of them has no moments, and the values are for another. The pairs that N bridges at over 140° are Y–N–Y at 4.79 Å (180°).", "No state is clearly lower than this one, of those found from eight collinear starts. The list's distances and energies, per magnetic atom, are from rougher runs with fewer k-points, on the structure relaxed from parallel spins. With the two compared states relaxed and with the full k-points, the best other state lies 4.0 meV per magnetic atom higher. Most of the moment lies outside the spheres of the atoms that count as magnetic, so these energies aren't couplings between those atoms' spins. One rougher run, whose opposed spins are slight within the atomic spheres, ended 1.6 meV per magnetic atom above parallel spins, and isn't counted among the other states. The atoms that count as magnetic here are half of the Y."]}}